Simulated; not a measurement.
{"material": "P-3m1 Ta₂C(0001) on Cmcm YBO₃(100)", "family": "metals on semiconductors and insulators", "design": {"substrate": "YBO3", "film": "Ta2C", "fit": 1}, "method": "One abrupt interface between two stoichiometric slabs in vacuum, at 0 K, with the film strained to the substrate. Indices are on the axes of each space group's standard setting. Each crystal was relaxed beforehand in r²SCAN+rVV10 in VASP. The learned potential PET-MAD ranked its faces and endings, and with D3 chose the arrangement, and but for magnetic metals and some other magnets set the film's thinning and inner displacements and each slab's far face, which DFT holds as they are. r²SCAN+rVV10 in our DFT code (PAW, 480 eV, dipole correction) relaxed up to 6 Å on each side of the interface, and the same atoms of each slab alone, for up to three pairs of endings. The values are those of the pair with the highest work of separation less the cost of its two cuts, which is the potential's less what the bare slabs gain in DFT. Band edges are those of the unstrained bulk crystals in HSE06, plus any spin–orbit shift from r²SCAN in VASP, lined up by the atoms' potentials in each slab's middle, and followed to the interface along any field there.", "check_against_measurements": {"summary": "The barriers were compared with published measurements on 249 pairs, whatever face was measured and with a pair's two barriers related by its measured gap, and were 0.45 eV off for electrons and 0.53 for holes (root mean square), with the largest misses on wide gaps. Their differences between two substrates under one metal beat predicting none, though for electrons only narrowly without the gaps of over 5 eV, but those between two metals on one substrate didn't: they were 0.44 eV off against 0.38, though 70% of those measured at 0.2 eV or more had the right sign. The works were compared with those of 62 pairs, mostly from liquid drops on ceramics or glass and then raised by 28% (the median by which the solid metals' calculated surface energies exceed their liquids' measured surface tensions), and were 0.76 J/m² too high on average, most of all on nitrides, SiC and diamond, and their differences were worse than predicting none (1.04 against 0.54 J/m²). The dipole is unchecked. Where two metals' barriers were calculated to differ by 0.65 eV or more, the measured difference was typically a third of that, so a ranking of metals is the calculation's, and may not hold in real contacts. The 25 electron barriers that were calculated at 0.6 eV or less, with 1.5 eV or more for holes, were 0.5 eV too low on average. About a fifth of the library was added after this comparison: most of its magnets, ordered alloys and semimetals, every crystal of over 24 atoms, and those with Pr, Nd or a noble gas. Eleven electron barriers with those metals, seven of them Cr's, were then 0.77 eV off, or 0.43 without Cr on BN, which was 2.2 eV too low. Three more were stopped unfinished.", "properties": {"electron barrier": {"bar": "missed, with an error in a change of substrate of 0.63 eV, against a bar of 0.40 and 1.31 for predicting no change", "least_change_taken_as_resolved": "0.65 eV"}, "hole barrier": {"bar": "missed, with an error in a change of substrate of 0.80 eV, against a bar of 0.40 and 1.71 for predicting no change", "least_change_taken_as_resolved": "0.8 eV"}}, "failed": {"a barrier's change between two metals on one substrate": "an error of 0.44 eV, against a bar of 0.40 and 0.38 for predicting no change", "work of separation": "an error in a change of 1.04 J/m², against a bar of 0.45 and 0.54 for predicting no change"}}, "known_limit": "Against measurements of liquid metals on crystals with a gap, this method's works of separation did worse than predicting no change. They are those of ideal, clean faces, and can be many times the measured ones, above all on diamond, SiC and nitrides. Our DFT code often warns that a k-mesh, which is shifted off Γ, lacks the crystal's symmetry. For 107 bulk crystals with that warning, the HSE06 gaps were within 0.1 eV of VASP's. Its effect on the slabs is untested.", "warnings": ["Only those faces of YBO₃ that have small cells were tried, so it may have one of lower energy.", "Nothing tests how far the two crystals would react in time, or whether this interface could be grown. Other faces, endings or oxygen contents can give very different values."], "substrate": {"formula": "YBO3", "space_group": "Cmcm", "lattice_lengths_A": [11.308, 6.519, 8.816], "face": "(100)", "cells_in_the_ending": 1, "outer_planes_before_relaxing": "Y₂O₄, B₂O₂ at 0.7 Å, Y₂B₂O₆ at 2.0 Å", "on_the_relaxed_bare_face": "each element's outermost atom lies at a depth of 0.0 Å for O, 0.3 Å for Y and 0.6 Å for B", "hse06_gap_eV": 7.12, "r2scan_rvv10_gap_without_spin_orbit_coupling_eV": 5.88, "spin_orbit_coupling_included": true, "bare_ionisation_energy_eV": 7.08, "bare_electron_affinity_eV": -0.04}, "film": {"formula": "Ta2C", "space_group": "P-3m1", "lattice_lengths_A": [3.103, 3.103, 4.935], "face": "(0001)", "cells_in_the_ending": 1, "outer_planes_before_relaxing": "Ta, C at 1.3 Å, Ta at 2.5 Å", "on_the_relaxed_bare_face": "each element's outermost atom lies at a depth of 0.0 Å for Ta and 1.2 Å for C", "note": "The lattice lengths are the unstrained crystal's, and the bare levels the strained film's.", "bare_work_function_eV": 5.05}, "fit": "14 cells of Ta₂C(0001) on 2 of YBO₃(100), with [5-720] along [011], in 114.9 Å² and 366 atoms; the film is strained by +2.8% and −4.2% in the plane and +0.8% along its normal", "values": {"electron_barrier_eV": 2.29, "hole_barrier_eV": 4.82, "work_of_separation_J_per_m2": 1.76, "shortest_distance_across_A": 2.2, "interface_dipole_eV": 2.79}, "standard_errors": {}, "definitions": {"electron_barrier_eV": "The substrate's conduction edge less the Fermi level.", "hole_barrier_eV": "The Fermi level less the substrate's valence edge.", "work_of_separation_J_per_m2": "The energy to part the interface into two relaxed slabs, with the film still strained.", "shortest_distance_across_A": "The shortest distance between an atom of the substrate and one of the film.", "interface_dipole_eV": "How far joining raises the film's levels against the substrate's, from where a common vacuum level puts them."}, "search": ["the learned potential PET-MAD, with D3's dispersion, relaxed 32 placings, and has a work of separation of 2.07 J/m² for this one", "YBO₃ ends, before relaxing and in one cell of its face, in Y₂O₄, B₂O₂ at 0.7 Å, Y₂B₂O₆ at 2.0 Å", "Ta₂C ends, before relaxing and in one cell of its face, in Ta, C at 1.3 Å, Ta at 2.5 Å"], "other_endings": [], "bonding": "shortest distance across 2.20 Å (Ta–O, the film's atom first); contacts within 1.17 times their covalent radii and 0.7 Å of both atoms' shortest: Ta–O 7.8 per nm² at 2.20–2.56 Å, Ta–Y 5.2 per nm² at 2.81–3.54 Å", "structure": {"cell_A": [[6.519, 8.816, 0.0], [-6.519, 8.816, 0.0], [0.0, 0.0, 50.4]], "symbols": "O O O O Y Y B B O O Y Y B B O O O O O O O O B B Y Y O O O O O O O O Y Y B B O O Y Y B B O O O O O O O O B B Y Y O O O O O O O O Y Y B B O O Y Y B B O O O O O O O O B B Y Y O O O O O O O O Y Y B B O O Y Y B B O O O O O O O O B B Y Y O O O O O O O O Y Y B B O O Y Y B B O O O O O O O O B B Y Y O O O O O O O O Y Y B B O O Y Y B B O O O O O O O O B B Y Y O O O O O O O O Y Y B B O O Y Y B B O O O O O O O O B B Y Y O O O O O O O O Y Y B B O O Y Y B B O O O O O O O O B B Y Y O O O O Ta C Ta Ta C Ta Ta C Ta Ta C Ta Ta C Ta Ta C Ta Ta C Ta Ta C Ta Ta C Ta Ta C Ta Ta C Ta Ta C Ta Ta C Ta Ta C Ta Ta C Ta Ta C Ta Ta C Ta Ta C Ta Ta C Ta Ta C Ta Ta C Ta Ta C Ta Ta C Ta Ta C Ta Ta C Ta Ta C Ta Ta C Ta Ta C Ta Ta C Ta Ta C Ta Ta C Ta Ta C Ta Ta C Ta Ta C Ta Ta C Ta Ta C Ta Ta C Ta Ta C Ta Ta C Ta Ta C Ta Ta C Ta Ta C Ta", "substrate_atoms": 240, "positions_from_the_learned_potential_A": [[-2.04, 14.14, 7.34], [4.48, 7.89, 7.34], [2.04, 3.49, 7.35], [-4.48, 9.74, 7.35], [6.52, 8.82, 7.68], [0.0, 4.41, 7.68], [-4.73, 11.02, 7.91], [4.73, 6.61, 7.91], [0.22, 2.2, 8.09], [-0.22, 15.43, 8.09], [-3.26, 8.82, 9.14], [-3.26, 13.22, 9.14], [0.53, 6.61, 9.38], [-0.53, 11.02, 9.38], [4.06, 6.61, 9.29], [-4.06, 11.02, 9.29], [1.22, 7.89, 9.38], [-1.22, 9.74, 9.38], [-1.22, 12.3, 9.38], [1.22, 5.34, 9.38], [-0.36, 15.43, 10.56], [0.36, 2.2, 10.56], [4.64, 6.61, 10.69], [-4.64, 11.02, 10.69], [6.52, 8.82, 11.31], [0.0, 4.41, 11.3], [2.23, 3.45, 11.31], [-4.29, 9.78, 11.31], [-2.22, 14.18, 11.31], [4.29, 7.85, 11.31], [1.03, 5.36, 13.01], [1.03, 7.86, 13.01], [-1.03, 12.27, 13.01], [-1.03, 9.77, 13.01], [-3.26, 8.82, 13.06], [-3.26, 13.22, 13.06], [-1.39, 11.02, 13.62], [1.39, 6.61, 13.62], [-2.89, 11.02, 13.76], [2.89, 6.61, 13.76], [-6.52, 8.82, 14.99], [0.0, 4.41, 14.99], [3.76, 6.61, 14.99], [-3.76, 11.02, 14.99], [0.77, 6.61, 14.99], [-0.77, 11.02, 14.99], [4.47, 7.88, 14.99], [-4.47, 9.75, 14.99], [2.05, 3.47, 14.99], [-2.05, 14.16, 14.99], [2.89, 6.61, 16.22], [-2.89, 11.02, 16.22], [1.39, 6.61, 16.36], [-1.39, 11.02, 16.36], [-3.26, 8.82, 16.92], [-3.26, 13.22, 16.92], [-1.03, 12.27, 16.97], [-1.03, 9.77, 16.97], [1.03, 5.36, 16.97], [1.03, 7.86, 16.97], [-2.23, 14.18, 18.66], [4.29, 7.86, 18.66], [2.23, 3.45, 18.66], [-4.29, 9.77, 18.66], [-6.52, 8.82, 18.72], [0.0, 4.41, 18.72], [-4.65, 11.02, 19.28], [4.65, 6.61, 19.28], [0.37, 2.2, 19.41], [-0.37, 15.43, 19.41], [-3.26, 8.82, 20.64], [-3.26, 13.22, 20.64], [0.5, 6.61, 20.64], [-0.5, 11.02, 20.64], [4.03, 6.61, 20.64], [-4.03, 11.02, 20.64], [1.21, 7.88, 20.64], [-1.21, 9.75, 20.64], [-1.21, 12.29, 20.64], [1.21, 5.34, 20.64], [-0.37, 15.43, 21.88], [0.37, 2.2, 21.88], [4.65, 6.61, 22.01], [-4.65, 11.02, 22.01], [-6.52, 8.82, 22.57], [0.0, 4.41, 22.57], [2.23, 3.45, 22.63], [-4.29, 9.77, 22.63], [-2.23, 14.18, 22.63], [4.29, 7.86, 22.63], [0.98, 5.38, 24.4], [0.97, 7.87, 24.45], [-0.97, 12.25, 24.39], [-1.0, 9.76, 24.41], [-3.24, 8.82, 24.32], [3.24, 4.43, 24.31], [-1.37, 11.01, 24.98], [1.37, 6.61, 25.0], [-2.87, 11.04, 25.03], [2.87, 6.62, 25.05], [0.01, 17.6, 26.17], [-0.02, 4.39, 26.39], [3.78, 6.63, 26.22], [-3.78, 11.04, 26.2], [0.8, 6.58, 26.48], [-0.79, 11.02, 26.42], [4.48, 7.91, 26.2], [-4.5, 9.79, 26.17], [2.04, 3.49, 26.23], [-2.02, 14.19, 26.19], [3.0, 6.63, 27.48], [-2.96, 11.01, 27.47], [1.52, 6.61, 27.8], [-1.46, 11.0, 27.76], [-3.41, 8.87, 28.01], [-3.2, 13.23, 27.96], [-1.19, 12.24, 28.44], [-1.17, 9.73, 28.4], [1.27, 5.38, 28.53], [1.23, 7.86, 28.46], [-2.04, 5.33, 7.34], [-2.04, 7.89, 7.34], [2.04, 12.3, 7.35], [2.04, 9.74, 7.35], [-0.0, 8.82, 7.68], [0.0, 13.23, 7.68], [1.79, 11.02, 7.91], [-1.79, 6.61, 7.91], [0.22, 11.02, 8.09], [-0.22, 6.61, 8.09], [3.26, 8.82, 9.14], [-3.26, 4.41, 9.14], [0.53, 15.43, 9.38], [-0.53, 2.2, 9.38], [-2.46, 6.61, 9.29], [2.46, 11.02, 9.29], [-5.3, 7.89, 9.38], [5.3, 9.74, 9.38], [-1.22, 3.49, 9.38], [1.22, 14.15, 9.38], [-0.36, 6.61, 10.56], [0.36, 11.02, 10.56], [-1.88, 6.61, 10.69], [1.88, 11.02, 10.69], [-0.0, 8.82, 11.31], [0.0, 13.22, 11.3], [2.23, 12.26, 11.31], [2.22, 9.78, 11.31], [-2.22, 5.37, 11.31], [-2.22, 7.85, 11.31], [1.03, 14.18, 13.01], [-5.49, 7.86, 13.01], [-1.03, 3.45, 13.01], [5.49, 9.77, 13.01], [3.26, 8.82, 13.06], [-3.26, 4.41, 13.06], [-1.39, 2.2, 13.62], [1.39, 15.43, 13.62], [3.63, 11.02, 13.76], [-3.63, 6.61, 13.76], [0.0, 8.82, 14.99], [0.0, 13.22, 14.99], [-2.76, 6.61, 14.99], [2.76, 11.02, 14.99], [0.77, 15.43, 14.99], [-0.77, 2.2, 14.99], [-2.05, 7.88, 14.99], [2.05, 9.75, 14.99], [2.05, 12.29, 14.99], [-2.05, 5.34, 14.99], [-3.63, 6.61, 16.22], [3.63, 11.02, 16.22], [1.39, 15.43, 16.36], [-1.39, 2.2, 16.36], [3.26, 8.82, 16.92], [-3.26, 4.41, 16.92], [-1.03, 3.45, 16.97], [5.49, 9.77, 16.97], [1.03, 14.18, 16.97], [-5.49, 7.86, 16.97], [-2.23, 5.36, 18.66], [-2.23, 7.86, 18.66], [2.23, 12.27, 18.66], [2.23, 9.77, 18.66], [0.0, 8.82, 18.72], [0.0, 13.22, 18.72], [1.87, 11.02, 19.28], [-1.87, 6.61, 19.28], [0.37, 11.02, 19.41], [-0.37, 6.61, 19.41], [3.26, 8.82, 20.64], [-3.26, 4.41, 20.64], [0.5, 15.43, 20.64], [-0.5, 2.2, 20.64], [-2.49, 6.61, 20.64], [2.49, 11.02, 20.64], [-5.31, 7.88, 20.64], [5.31, 9.75, 20.64], [-1.21, 3.47, 20.64], [1.21, 14.16, 20.64], [-0.37, 6.61, 21.88], [0.37, 11.02, 21.88], [-1.87, 6.61, 22.01], [1.87, 11.02, 22.01], [0.0, 8.82, 22.57], [0.0, 13.22, 22.57], [2.23, 12.27, 22.63], [2.23, 9.77, 22.63], [-2.23, 5.36, 22.63], [-2.23, 7.86, 22.63], [1.03, 14.17, 24.35], [-5.49, 7.84, 24.33], [-0.99, 3.47, 24.47], [5.5, 9.8, 24.33], [3.24, 8.83, 24.32], [-3.25, 4.41, 24.33], [-1.39, 2.2, 25.0], [1.39, 15.41, 24.94], [3.63, 11.03, 25.08], [-3.63, 6.61, 25.08], [-0.02, 8.8, 26.39], [-0.01, 13.21, 26.28], [-2.79, 6.63, 26.31], [2.78, 11.07, 26.3], [0.73, 15.41, 26.32], [-0.77, 2.09, 26.44], [-2.08, 7.89, 26.32], [2.05, 9.81, 26.33], [2.04, 12.32, 26.28], [-2.09, 5.37, 26.4], [-3.72, 6.68, 27.53], [3.65, 11.15, 27.52], [1.27, 15.52, 27.7], [-1.39, 2.22, 27.81], [3.28, 8.85, 27.99], [3.11, 13.3, 28.13], [-0.82, 3.39, 28.4], [5.23, 9.85, 28.67], [0.93, 14.31, 28.39], [-5.64, 8.0, 28.23], [-2.4, 10.85, 43.06], [-0.69, 11.06, 41.77], [-1.31, 9.37, 40.51], [-2.33, 10.84, 38.09], [-0.62, 11.05, 36.83], [-1.24, 9.37, 35.56], [-2.28, 10.84, 33.11], [-0.55, 11.04, 31.83], [-1.2, 9.39, 30.52], [-1.93, 7.7, 43.06], [-0.23, 7.91, 41.77], [-0.84, 6.22, 40.51], [-1.86, 7.69, 38.09], [-0.15, 7.9, 36.83], [-0.77, 6.22, 35.56], [-1.79, 7.73, 33.17], [-0.11, 7.91, 31.85], [-0.77, 6.22, 30.68], [0.86, 6.44, 43.06], [2.57, 6.65, 41.77], [1.95, 4.96, 40.51], [0.93, 6.43, 38.09], [2.64, 6.64, 36.83], [2.02, 4.96, 35.56], [0.99, 6.44, 33.13], [2.68, 6.65, 31.85], [2.02, 4.98, 30.63], [1.32, 3.29, 43.06], [-3.49, 12.31, 41.77], [-4.1, 10.63, 40.51], [1.4, 3.28, 38.09], [-3.41, 12.31, 36.83], [-4.03, 10.63, 35.56], [1.44, 3.27, 33.1], [-3.36, 12.34, 31.86], [-4.0, 10.67, 30.67], [-4.73, 8.96, 43.06], [-3.02, 9.17, 41.77], [-3.64, 7.48, 40.51], [-4.66, 8.95, 38.09], [-2.95, 9.16, 36.83], [-3.56, 7.48, 35.56], [-4.64, 8.95, 33.07], [-2.89, 9.18, 31.88], [-3.43, 7.43, 30.77], [-4.26, 5.81, 43.06], [-2.56, 6.02, 41.77], [-3.17, 4.33, 40.51], [-4.19, 5.8, 38.09], [-2.48, 6.01, 36.83], [-3.1, 4.33, 35.56], [-4.16, 5.82, 33.17], [-2.39, 6.03, 32.01], [-3.01, 4.33, 30.91], [-1.47, 4.55, 43.06], [0.24, 4.76, 41.77], [-0.38, 3.08, 40.51], [-1.4, 4.54, 38.09], [0.31, 4.75, 36.83], [-0.3, 3.07, 35.56], [-1.31, 4.53, 33.2], [0.34, 4.74, 31.87], [-0.31, 3.14, 30.51], [-1.0, 1.4, 43.06], [0.7, 1.61, 41.77], [-6.43, 8.74, 40.51], [-0.93, 1.39, 38.09], [0.78, 1.6, 36.83], [-6.36, 8.74, 35.56], [-0.85, 1.37, 33.12], [0.8, 1.59, 31.78], [-6.24, 8.66, 30.34], [-0.54, 15.88, 43.06], [-5.35, 7.28, 41.77], [0.55, 14.41, 40.51], [-0.46, 15.87, 38.09], [-5.27, 7.27, 36.83], [0.63, 14.41, 35.56], [-0.41, 15.88, 33.08], [-5.23, 7.26, 31.82], [0.76, 14.35, 30.53], [-0.07, 12.73, 43.06], [1.63, 12.94, 41.77], [1.02, 11.26, 40.51], [0.0, 12.73, 38.09], [1.71, 12.94, 36.83], [1.09, 11.26, 35.56], [0.03, 12.72, 33.13], [1.75, 12.92, 31.97], [1.25, 11.25, 30.7], [0.39, 9.59, 43.06], [2.1, 9.8, 41.77], [1.49, 8.11, 40.51], [0.47, 9.58, 38.09], [2.18, 9.79, 36.83], [1.56, 8.11, 35.56], [0.51, 9.58, 33.11], [2.26, 9.78, 31.89], [1.59, 8.14, 30.59], [2.72, 11.48, 43.06], [-2.09, 2.87, 41.77], [3.81, 10.0, 40.51], [2.79, 11.47, 38.09], [-2.01, 2.86, 36.83], [3.89, 10.0, 35.56], [2.87, 11.43, 33.19], [-1.91, 2.84, 31.93], [4.03, 9.97, 30.68], [3.19, 8.33, 43.06], [4.89, 8.54, 41.77], [4.28, 6.85, 40.51], [3.26, 8.32, 38.09], [4.97, 8.53, 36.83], [4.35, 6.85, 35.56], [3.33, 8.31, 33.11], [5.07, 8.5, 31.8], [4.39, 6.8, 30.66], [3.65, 5.18, 43.06], [-1.16, 14.2, 41.77], [-1.77, 12.52, 40.51], [3.73, 5.17, 38.09], [-1.08, 14.2, 36.83], [-1.7, 12.52, 35.56], [3.78, 5.16, 33.12], [-1.01, 14.18, 31.84], [-1.61, 12.52, 30.59]], "relaxed_positions_A": [[-2.04, 14.14, 7.34], [4.48, 7.89, 7.34], [2.04, 3.49, 7.35], [-4.48, 9.74, 7.35], [6.52, 8.82, 7.68], [0.0, 4.41, 7.68], [-4.73, 11.02, 7.91], [4.73, 6.61, 7.91], [0.22, 2.2, 8.09], [-0.22, 15.43, 8.09], [-3.26, 8.82, 9.14], [-3.26, 13.22, 9.14], [0.53, 6.61, 9.38], [-0.53, 11.02, 9.38], [4.06, 6.61, 9.29], [-4.06, 11.02, 9.29], [1.22, 7.89, 9.38], [-1.22, 9.74, 9.38], [-1.22, 12.3, 9.38], [1.22, 5.34, 9.38], [-0.36, 15.43, 10.56], [0.36, 2.2, 10.56], [4.64, 6.61, 10.69], [-4.64, 11.02, 10.69], [6.52, 8.82, 11.31], [0.0, 4.41, 11.3], [2.23, 3.45, 11.31], [-4.29, 9.78, 11.31], [-2.22, 14.18, 11.31], [4.29, 7.85, 11.31], [1.03, 5.36, 13.01], [1.03, 7.86, 13.01], [-1.03, 12.27, 13.01], [-1.03, 9.77, 13.01], [-3.26, 8.82, 13.06], [-3.26, 13.22, 13.06], [-1.39, 11.02, 13.62], [1.39, 6.61, 13.62], [-2.89, 11.02, 13.76], [2.89, 6.61, 13.76], [-6.52, 8.82, 14.99], [0.0, 4.41, 14.99], [3.76, 6.61, 14.99], [-3.76, 11.02, 14.99], [0.77, 6.61, 14.99], [-0.77, 11.02, 14.99], [4.47, 7.88, 14.99], [-4.47, 9.75, 14.99], [2.05, 3.47, 14.99], [-2.05, 14.16, 14.99], [2.89, 6.61, 16.22], [-2.89, 11.02, 16.22], [1.39, 6.61, 16.36], [-1.39, 11.02, 16.36], [-3.26, 8.82, 16.92], [-3.26, 13.22, 16.92], [-1.03, 12.27, 16.97], [-1.03, 9.77, 16.97], [1.03, 5.36, 16.97], [1.03, 7.86, 16.97], [-2.23, 14.18, 18.66], [4.29, 7.86, 18.66], [2.23, 3.45, 18.66], [-4.29, 9.77, 18.66], [-6.52, 8.82, 18.72], [0.0, 4.41, 18.72], [-4.65, 11.02, 19.28], [4.65, 6.61, 19.28], [0.37, 2.2, 19.41], [-0.37, 15.43, 19.41], [-3.26, 8.82, 20.64], [-3.26, 13.22, 20.64], [0.5, 6.61, 20.64], [-0.5, 11.02, 20.64], [4.03, 6.61, 20.64], [-4.03, 11.02, 20.64], [1.21, 7.88, 20.64], [-1.21, 9.75, 20.64], [-1.21, 12.29, 20.64], [1.21, 5.34, 20.64], [-0.37, 15.43, 21.88], [0.37, 2.2, 21.88], [4.65, 6.61, 22.01], [-4.65, 11.02, 22.01], [-6.52, 8.82, 22.57], [0.0, 4.41, 22.57], [2.23, 3.45, 22.63], [-4.29, 9.77, 22.63], [-2.23, 14.18, 22.63], [4.29, 7.86, 22.63], [1.0, 5.39, 24.33], [0.99, 7.87, 24.39], [-0.98, 12.26, 24.35], [-1.01, 9.77, 24.34], [-3.23, 8.82, 24.35], [3.25, 4.42, 24.34], [-1.36, 11.02, 24.94], [1.36, 6.61, 24.96], [-2.87, 11.04, 25.0], [2.88, 6.62, 25.02], [0.02, 17.61, 26.2], [-0.01, 4.39, 26.46], [3.79, 6.62, 26.2], [-3.78, 11.03, 26.18], [0.8, 6.58, 26.4], [-0.78, 11.0, 26.36], [4.49, 7.89, 26.18], [-4.5, 9.78, 26.14], [2.02, 3.48, 26.19], [-2.01, 14.18, 26.17], [2.99, 6.61, 27.44], [-2.95, 11.0, 27.42], [1.52, 6.6, 27.74], [-1.46, 11.0, 27.7], [-3.38, 8.88, 28.04], [-3.23, 13.21, 27.97], [-1.16, 12.25, 28.34], [-1.14, 9.75, 28.35], [1.24, 5.36, 28.42], [1.2, 7.85, 28.38], [-2.04, 5.33, 7.34], [-2.04, 7.89, 7.34], [2.04, 12.3, 7.35], [2.04, 9.74, 7.35], [-0.0, 8.82, 7.68], [0.0, 13.23, 7.68], [1.79, 11.02, 7.91], [-1.79, 6.61, 7.91], [0.22, 11.02, 8.09], [-0.22, 6.61, 8.09], [3.26, 8.82, 9.14], [-3.26, 4.41, 9.14], [0.53, 15.43, 9.38], [-0.53, 2.2, 9.38], [-2.46, 6.61, 9.29], [2.46, 11.02, 9.29], [-5.3, 7.89, 9.38], [5.3, 9.74, 9.38], [-1.22, 3.49, 9.38], [1.22, 14.15, 9.38], [-0.36, 6.61, 10.56], [0.36, 11.02, 10.56], [-1.88, 6.61, 10.69], [1.88, 11.02, 10.69], [-0.0, 8.82, 11.31], [0.0, 13.22, 11.3], [2.23, 12.26, 11.31], [2.22, 9.78, 11.31], [-2.22, 5.37, 11.31], [-2.22, 7.85, 11.31], [1.03, 14.18, 13.01], [-5.49, 7.86, 13.01], [-1.03, 3.45, 13.01], [5.49, 9.77, 13.01], [3.26, 8.82, 13.06], [-3.26, 4.41, 13.06], [-1.39, 2.2, 13.62], [1.39, 15.43, 13.62], [3.63, 11.02, 13.76], [-3.63, 6.61, 13.76], [0.0, 8.82, 14.99], [0.0, 13.22, 14.99], [-2.76, 6.61, 14.99], [2.76, 11.02, 14.99], [0.77, 15.43, 14.99], [-0.77, 2.2, 14.99], [-2.05, 7.88, 14.99], [2.05, 9.75, 14.99], [2.05, 12.29, 14.99], [-2.05, 5.34, 14.99], [-3.63, 6.61, 16.22], [3.63, 11.02, 16.22], [1.39, 15.43, 16.36], [-1.39, 2.2, 16.36], [3.26, 8.82, 16.92], [-3.26, 4.41, 16.92], [-1.03, 3.45, 16.97], [5.49, 9.77, 16.97], [1.03, 14.18, 16.97], [-5.49, 7.86, 16.97], [-2.23, 5.36, 18.66], [-2.23, 7.86, 18.66], [2.23, 12.27, 18.66], [2.23, 9.77, 18.66], [0.0, 8.82, 18.72], [0.0, 13.22, 18.72], [1.87, 11.02, 19.28], [-1.87, 6.61, 19.28], [0.37, 11.02, 19.41], [-0.37, 6.61, 19.41], [3.26, 8.82, 20.64], [-3.26, 4.41, 20.64], [0.5, 15.43, 20.64], [-0.5, 2.2, 20.64], [-2.49, 6.61, 20.64], [2.49, 11.02, 20.64], [-5.31, 7.88, 20.64], [5.31, 9.75, 20.64], [-1.21, 3.47, 20.64], [1.21, 14.16, 20.64], [-0.37, 6.61, 21.88], [0.37, 11.02, 21.88], [-1.87, 6.61, 22.01], [1.87, 11.02, 22.01], [0.0, 8.82, 22.57], [0.0, 13.22, 22.57], [2.23, 12.27, 22.63], [2.23, 9.77, 22.63], [-2.23, 5.36, 22.63], [-2.23, 7.86, 22.63], [1.05, 14.17, 24.3], [-5.5, 7.85, 24.3], [-0.99, 3.47, 24.43], [5.5, 9.8, 24.3], [3.24, 8.83, 24.35], [-3.26, 4.42, 24.37], [-1.38, 2.2, 24.98], [1.38, 15.41, 24.92], [3.63, 11.03, 25.07], [-3.63, 6.62, 25.05], [-0.01, 8.79, 26.46], [-0.02, 13.21, 26.38], [-2.79, 6.64, 26.29], [2.77, 11.07, 26.28], [0.73, 15.41, 26.28], [-0.79, 2.1, 26.4], [-2.06, 7.89, 26.27], [2.04, 9.8, 26.29], [2.03, 12.32, 26.27], [-2.07, 5.38, 26.34], [-3.71, 6.69, 27.48], [3.63, 11.12, 27.5], [1.3, 15.51, 27.66], [-1.41, 2.2, 27.78], [3.27, 8.82, 27.98], [3.15, 13.32, 28.12], [-0.87, 3.38, 28.38], [5.23, 9.81, 28.61], [0.95, 14.29, 28.34], [-5.61, 7.98, 28.21], [-2.45, 10.89, 43.08], [-0.74, 11.1, 41.8], [-1.36, 9.41, 40.53], [-2.38, 10.88, 38.12], [-0.67, 11.09, 36.85], [-1.28, 9.41, 35.58], [-2.28, 10.87, 33.12], [-0.56, 11.06, 31.83], [-1.21, 9.41, 30.53], [-1.98, 7.74, 43.08], [-0.28, 7.95, 41.8], [-0.89, 6.27, 40.53], [-1.91, 7.73, 38.12], [-0.2, 7.94, 36.85], [-0.82, 6.26, 35.58], [-1.8, 7.75, 33.17], [-0.11, 7.94, 31.84], [-0.75, 6.23, 30.7], [0.81, 6.48, 43.08], [2.52, 6.69, 41.8], [1.9, 5.01, 40.53], [0.88, 6.47, 38.12], [2.59, 6.68, 36.85], [1.97, 5.0, 35.58], [0.97, 6.47, 33.13], [2.67, 6.67, 31.88], [2.02, 5.01, 30.63], [1.28, 3.33, 43.08], [-3.54, 12.36, 41.8], [-4.15, 10.67, 40.53], [1.35, 3.32, 38.12], [-3.46, 12.35, 36.85], [-4.08, 10.67, 35.58], [1.43, 3.31, 33.11], [-3.36, 12.37, 31.88], [-3.99, 10.66, 30.68], [-4.78, 9.0, 43.08], [-3.07, 9.21, 41.8], [-3.69, 7.52, 40.53], [-4.71, 8.99, 38.12], [-3.0, 9.2, 36.85], [-3.61, 7.52, 35.58], [-4.65, 8.98, 33.08], [-2.88, 9.19, 31.9], [-3.44, 7.45, 30.77], [-4.31, 5.85, 43.08], [-2.61, 6.06, 41.8], [-3.22, 4.38, 40.53], [-4.24, 5.84, 38.12], [-2.53, 6.05, 36.85], [-3.15, 4.37, 35.58], [-4.17, 5.84, 33.19], [-2.4, 6.05, 32.02], [-3.01, 4.35, 30.9], [-1.52, 4.59, 43.08], [0.19, 4.8, 41.8], [-0.43, 3.12, 40.53], [-1.45, 4.58, 38.12], [0.26, 4.79, 36.85], [-0.35, 3.11, 35.58], [-1.32, 4.55, 33.2], [0.34, 4.76, 31.9], [-0.28, 3.14, 30.52], [-1.05, 1.44, 43.08], [0.65, 1.65, 41.8], [-6.48, 8.78, 40.53], [-0.98, 1.43, 38.12], [0.73, 1.64, 36.85], [-6.41, 8.78, 35.58], [-0.87, 1.39, 33.12], [0.8, 1.63, 31.81], [-6.25, 8.7, 30.32], [-0.59, 15.92, 43.08], [-5.4, 7.32, 41.8], [0.5, 14.45, 40.53], [-0.51, 15.92, 38.12], [-5.32, 7.31, 36.85], [0.58, 14.45, 35.58], [-0.42, 15.9, 33.07], [-5.24, 7.26, 31.82], [0.74, 14.36, 30.53], [-0.12, 12.78, 43.08], [1.58, 12.99, 41.8], [0.97, 11.3, 40.53], [-0.05, 12.77, 38.12], [1.66, 12.98, 36.85], [1.04, 11.3, 35.58], [0.01, 12.75, 33.13], [1.74, 12.95, 31.98], [1.24, 11.28, 30.69], [0.34, 9.63, 43.08], [2.05, 9.84, 41.8], [1.44, 8.15, 40.53], [0.42, 9.62, 38.12], [2.13, 9.83, 36.85], [1.51, 8.15, 35.58], [0.5, 9.61, 33.1], [2.25, 9.79, 31.9], [1.62, 8.14, 30.59], [2.67, 11.52, 43.08], [-2.14, 2.91, 41.8], [3.76, 10.04, 40.53], [2.75, 11.51, 38.12], [-2.06, 2.9, 36.85], [3.84, 10.04, 35.58], [2.85, 11.47, 33.21], [-1.91, 2.86, 31.96], [4.0, 10.03, 30.69], [3.14, 8.37, 43.08], [4.84, 8.58, 41.8], [4.23, 6.89, 40.53], [3.21, 8.36, 38.12], [4.92, 8.57, 36.85], [4.3, 6.89, 35.58], [3.32, 8.34, 33.13], [5.06, 8.54, 31.81], [4.4, 6.83, 30.68], [3.6, 5.22, 43.08], [-1.21, 14.25, 41.8], [-1.82, 12.56, 40.53], [3.68, 5.21, 38.12], [-1.13, 14.24, 36.85], [-1.75, 12.56, 35.58], [3.77, 5.2, 33.13], [-1.01, 14.19, 31.86], [-1.63, 12.54, 30.6]], "largest_force_eV_per_A": 0.04}, "run_times": ["structure search with the learned potential PET-MAD and D3 (366 atoms): 1,676 s on 16 vCPUs (AMD EPYC).", "r²SCAN+rVV10 potentials and edges of a bulk crystal in our DFT code (30 atoms): 10 s on 16 vCPUs (Intel Xeon).", "HSE06 band edges of a bulk crystal in our DFT code (30 atoms): 8 s on 60 vCPUs (AMD EPYC).", "r²SCAN+rVV10 relaxation of a slab in our DFT code, 3 runs (126 to 366 atoms): 286 to 2,112 s each on 16 vCPUs (Intel Xeon).", "r²SCAN+rVV10 single point of a slab in our DFT code, 3 runs (126 to 366 atoms): 63 to 404 s each on 16 vCPUs (AMD EPYC, Intel Xeon)."]}